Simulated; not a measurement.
{"what": "One Cl atom of 5 eV hits a rearranged form of amorphous Si₃N₄ with NH₂ and NH, along the normal, as an ion from a plasma would", "aimed_at": "point 1 of an evenly scattered sequence", "series": "Other records change one of the energy, the projectile, the angle, the aim and the surface.", "method": "Born–Oppenheimer dynamics on r²SCAN forces from plane-wave PAW DFT in VASP, at a cutoff of 400 eV, with the PAW files Si_GW, N_GW_new, H_GW and Cl_h, the Γ point, Gaussian smearing of 0.08 eV and no dipole correction. Our script moved the atoms by velocity Verlet, with a varying time step. The slab was relaxed in r²SCAN, to forces of 0.04 eV/Å, and starts at rest, with no thermal or zero-point motion. The Cl arrives as a neutral atom with 5 eV far from the surface, and stands for an ion that has been neutralised on its way in. It starts spin-polarised, and the total spin is free to change. The atoms at the slab's back are on weak springs, with friction and a mass of at least 16 daltons, so that they take up the shock as a deep solid would. Atoms over 6.1 Å to the side of the first contact have a weaker friction, which takes up what would have spread sideways, unless the projectile has touched them or they're off their sites. Spin-polarised states are tried as atoms come loose. They're also tried every 70 steps while a bond is broken. From 252 fs on, up to 32 more trials come every four steps while a recoil of B, C, N, O, S, Se, Mo or W that has been torn from its bonds has no moment, or has come back with a high spin (when a lower one is tried), and up to 20 of them every ten steps while a bond is broken and there's no spin. A torn recoil counts as loose. If a trial's state is lower, and the atom or group that gains the moment is loose, that gets the difference back as motion, having been pulled back by too high a state. Otherwise the difference is lost. Whatever comes clear of the slab is taken out of the cell, and its energy is corrected for the rest of its way by calculating it and the slab apart. The run ends 60 fs after the last atom had 1 eV or was on its way out, or at a limit of time or steps. It goes on for up to 510 fs after the hardest collision while a halogen, or a projectile heavier than He, is driven in and most of the energy is potential, since it may then rebound. If a bond has changed, an atom other than H is over 2 Å from its place, or the slab has gained or lost an atom, it's then relaxed with its back held, which is a sudden quench. In the energy's account and the table of steps, what can't get away counts as it was when taken out.", "surface": "The slab was cut from a glass that learned NEP potentials quenched from the melt, and that r²SCAN+rVV10 relaxed to zero stress. Its lower part is held, and the cut bonds there are capped with H. The learned PET-MAD-S 1.6 annealed both the glass and the slab's top, and r²SCAN+rVV10 then chose among several forms. This is one patch of 1.2 nm² of one glass, whose sites differ from each other and from other patches'. Its top has tetrahedra that share an edge, which may be unusually reactive. All that, and any count in its name, describes the surface as it was first made. A further search with nothing added, on learned potentials and then in DFT, found a rearranged form, which is the start here. Its energy against the first, in eV a cell, is -0.89 in r²SCAN+rVV10, -1.07 in RPBE and -0.80 in rev-vdW-DF2. Back bonds broken: 3 Si–N. New ones: 2 Si–N. It has 2 more NH and 1 fewer NH₂. Pairs of tetrahedra that share an edge, which may be unusually reactive: 6, against 5 at first. A real surface needn't have this form. For this impact it was repeated sideways, to 2 times the area. The cell is Si₆₂N₉₂H₅₆, over 233 Å², and 10.2 Å thick. Here only 54 atoms count as its back, and the rest are free.", "known_errors": "This is one trajectory, and no yield or mean. The first collision changes smoothly with the aim and the energy, but what leaves and what damage stays can change wholly with a shift of a few tenths of an Å, as a real surface's vibrations would bring. The surface is undamaged, where one under a plasma is soon disordered. The electrons stay in their ground state, so an ion's neutralisation energy and any heating of the electrons are left out. Along the part of its path that lies no more than 1 Å outside the slab, Lindhard and Scharff's formula puts the projectile's loss to them at 1.2 eV (25% of its energy), which is only a rough guide for so slow an atom, and ignores the slab's gap, which should lessen it. The usual cells' sizes and frictions were tested with the learned potential NEP89 and a ZBL repulsion, on 780 impacts of Ar at 25 to 75 eV on 13 surfaces, against cells of about 800 to 1,500 atoms, which for the amorphous ones were wider but no deeper. The projectile's fate was the same in 97%, and the energy that it kept differed by a mean 0.4% of the impact's. Where either cell lost an atom off its top, both lost as many in about 70%. The counts of broken bonds differed by 28% of their mean. This sort of impact hasn't been checked against measurements.", "doubts": ["Some of these results are doubtful; see the notes after them."], "depths": "Depths count down from the host's top, which is the highest atom of its own elements in the slab at rest, outside any loose molecule, and are negative above that. Bonds are judged by distance.", "first_atoms_near_the_line_of_flight_in_r²SCAN": [{"atom": "N", "depth_Å": 4.2, "off_the_line_by_Å": 1.12, "bonded_to": "3 Si", "its_shortest_bond_Å": 1.69, "Bader_charge_e": -2.3}, {"atom": "Si", "depth_Å": 5.21, "off_the_line_by_Å": 0.41, "bonded_to": "4 N", "its_shortest_bond_Å": 1.74, "Bader_charge_e": 3.04}, {"atom": "N", "depth_Å": 4.34, "off_the_line_by_Å": 1.95, "bonded_to": "3 Si", "its_shortest_bond_Å": 1.72, "Bader_charge_e": -2.29}, {"atom": "N", "depth_Å": 5.55, "off_the_line_by_Å": 1.71, "bonded_to": "3 Si", "its_shortest_bond_Å": 1.75, "Bader_charge_e": -2.29}], "outcome_in_r²SCAN": "The Cl is reflected, but lacks 0.43 eV along the normal to get away, and so would fall back and probably bond, which wasn't followed. Nothing else leaves within 375 fs. No bond is left broken or new.", "the_trajectory_in_r²SCAN": {"fs": 375, "steps": 250, "the_projectile's_greatest_depth_Å": 3.35, "its_closest_approaches_Å": {"H": 1.93, "N": 2.12, "Si": 2.13}, "what_came_clear": [{"what": "Cl", "through": "the top", "clear_after_fs": 315, "lacks_along_the_normal_to_get_away_eV": 0.43, "kinetic_energy_sideways_eV": 0.2, "cost_of_the_rest_of_its_way_when_taken_out_eV": 0.88}], "greatest_kinetic_energy_of_one_of_the_slab's_atoms_eV": {"Si": {"in_the_trajectory": 0.1, "from_a_head-on_collision_of_two_free_atoms": 4.93}, "N": {"in_the_trajectory": 0.32, "from_a_head-on_collision_of_two_free_atoms": 4.06}, "H": {"in_the_trajectory": 0.11, "from_a_head-on_collision_of_two_free_atoms": 0.54}}, "where_the_energy_is_at_the_end_eV": {"the_motion_of_all_that_left": 0.65, "the_motion_of_all_that_stayed": 1.22, "potential_energy": 0.24, "taken_up_by_friction": 2.88, "lost_in_changes_of_electronic_state": 0.0, "lost_by_the_total's_error": 0.01}, "some_steps": {"columns": ["fs", "the projectile's depth, Å", "its kinetic energy, eV", "its nearest atom, Å", "the slab's kinetic energy, eV", "the potential energy, eV"], "rows": [[1.3, -1.06, 5.55, "H 2.99", 0.0, -0.55], [13.3, -0.4, 5.64, "H 2.42", 0.05, -0.69], [25.3, 0.26, 5.58, "H 1.99", 0.06, -0.63], [37.3, 0.92, 5.45, "H 2.09", 0.17, -0.62], [49.3, 1.57, 5.47, "H 2.44", 0.22, -0.71], [61.3, 2.2, 4.78, "H 2.11", 0.44, -0.24], [74.8, 2.8, 2.76, "H 2.01", 0.92, 1.29], [85.3, 3.13, 1.24, "H 2.01", 1.22, 2.5], [131.8, 3.05, 1.11, "H 1.94", 1.56, 1.98], [182.8, 1.96, 1.22, "H 1.93", 1.74, 1.12], [253.3, 0.31, 1.04, "H 2.61", 1.47, 0.72], [310.3, -0.72, 0.67, "H 3.53", 1.41, 0.55], [350.8, null, null, null, 1.17, 0.46]]}}, "the_hardest_collision": {"about": "The step with the greatest force on the projectile, before anything had left. Its potential energy counts from the slab at rest and the projectile far away, and is a single point in each method on r²SCAN's structures.", "fs": 85.3, "depth_Å": 3.13, "nearest_atom": "H", "distance_Å": 2.01, "r²SCAN_force_eV_per_Å": 5.4, "the_projectile's_kinetic_energy_eV": 1.24, "potential_energy_eV": {"r²SCAN": 2.47, "r²SCAN+rVV10": 2.23, "PBEsol": 1.79, "RPBE": 3.0}, "the_methods'_spread": "1.21 eV, which is 24% of the impact's energy"}, "starting_structure": {"about": "36 atoms at and beneath the first contact, relaxed in r²SCAN. All places are in Cartesian Å, with x and y from the aim, and z from the host's top. The line of flight crosses x = y = 0 at z = 2.73.", "cell": [[-10.136, 10.854, 0.0], [-11.321, -10.854, 0.0], [0.0, 0.0, 24.2]], "r²SCAN_gap_on_these_k-points_eV": 4.22, "atoms": ["H 2.81 3.44 0.73", "H -4.10 -1.17 -0.88", "H 0.13 2.11 -1.05", "H 3.26 -2.44 -1.13", "H 2.00 -3.48 -1.36", "N 1.08 2.17 -1.40", "N -4.95 -1.18 -1.43", "Si 2.14 3.57 -1.51", "N 2.59 -2.79 -1.81", "H 0.64 -5.15 -2.11", "H 2.24 -0.89 -2.41", "H -0.08 3.54 -2.60", "N 3.00 2.65 -2.66", "N -1.04 3.28 -2.77", "Si 1.78 1.47 -2.84", "N 2.47 -0.06 -2.98", "H -0.92 -2.07 -3.08", "Si 3.33 -3.29 -3.30", "N -3.11 1.97 -3.31", "N 4.36 -1.90 -3.72", "Si -2.58 -3.54 -3.79", "Si -1.45 1.96 -3.83", "N -1.50 -2.26 -3.88", "Si 3.82 -0.27 -4.04", "N -3.81 -0.68 -4.13", "N -1.09 0.29 -4.20", "N 1.95 -3.86 -4.32", "N 0.97 1.69 -4.34", "Si -4.18 1.04 -4.34", "Si -2.19 -0.91 -4.63", "Si 0.33 0.25 -5.21", "Si 0.52 3.04 -5.36", "N -1.15 2.70 -5.42", "N 1.17 -1.24 -5.55", "Si 1.42 -2.96 -5.74", "N 0.00 0.63 -6.90"]}, "notes_on_the_results": {"doubts": ["The Cl that was too slow to get away was taken out all the same, so the slab afterwards lacks it."]}, "run_times": ["r²SCAN relaxation in VASP (210 atoms): 3,428 s on 32 vCPUs (Intel Xeon).", "single points of a free atom or molecule in VASP, in several spin states (r²SCAN) (1 atoms): 28 s on 16 vCPUs (AMD EPYC).", "a leg of a r²SCAN trajectory in VASP, 14 runs (211 atoms): 2,524 to 8,697 s each on 32 vCPUs (AMD EPYC, Intel Xeon).", "single points in VASP (r²SCAN, r²SCAN+rVV10, PBEsol, RPBE), 2 runs (210 to 211 atoms): 425 to 915 s each on 32 vCPUs (AMD EPYC, Intel Xeon).", "single points of a free atom or molecule in VASP, in several spin states (r²SCAN, r²SCAN+rVV10, PBEsol, RPBE) (1 atoms): 68 s on 16 vCPUs (AMD EPYC).", "r²SCAN single point in VASP, with Bader's charges by critic2 (210 atoms): 296 s on 32 vCPUs (AMD EPYC)."]}